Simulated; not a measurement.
{"material": "C2/c BiVO₄(010) on R-3 ZnPdF₆(01-12)", "family": "junctions of semiconductors and insulators", "design": {"substrate": "ZnPdF6", "film": "BiVO4", "fit": 1}, "method": "One abrupt interface between two stoichiometric slabs in vacuum, at 0 K, with the film strained to the substrate. Indices are on the axes of each space group's standard setting. Each crystal was relaxed beforehand in r²SCAN+rVV10 in VASP. The learned potential PET-MAD ranked its faces and endings, and with D3 chose the arrangement, and but for magnetic metals and some other magnets set the film's thinning and inner displacements and each slab's far face, which DFT holds as they are. r²SCAN+rVV10 in our DFT code (PAW, 480 eV, dipole correction) relaxed up to 6 Å on each side of the interface, and the same atoms of each slab alone, for up to three pairs of endings. The values are those of the pair with the highest work of separation less the cost of its two cuts, which is the potential's less what the bare slabs gain in DFT. Band edges are those of the unstrained bulk crystals in HSE06, plus any spin–orbit shift, lined up by the atoms' potentials in each slab's middle, and followed to the interface along any field there. The spin–orbit shifts of BiVO₄ are HSE06's own, on that build. They're how far the whole zone's edges move, against the mean potential, when the coupling is turned on. The spin–orbit shifts of ZnPdF₆ are from r²SCAN in VASP.", "check_against_measurements": {"summary": "The valence offsets were compared with published measurements on 103 pairs, whatever face was measured, and the conduction offsets on 40, many of them derived from measured gaps. They were 0.91 and 0.93 eV off (root mean square). Half of the valence offsets were within 0.38 eV, but 19 missed by over 1 eV, and the worst by 3.9 eV. Sorted afterwards, those with a face that is said to be made neutral by a partly filled plane, or with a warning of a field, did no better than predicting no change, and those with a gap of over 6 eV were about 1.2 eV off. The work and the dipole are unchecked. About a fifth of the library was added after this comparison: most of its magnets, ordered alloys and semimetals, every crystal of over 24 atoms, and those with Pr, Nd or a noble gas.", "properties": {"valence offset": {"bar": "missed, with a mean error in a change of 0.92 eV, against a bar of 0.35 and 1.76 for predicting no change", "least_change_taken_as_resolved": "0.95 eV"}, "conduction offset": {"bar": "missed, with a mean error in a change of 0.70 eV, against a bar of 0.35 and 1.42 for predicting no change", "least_change_taken_as_resolved": "0.95 eV"}}}, "known_limit": "Our DFT code often warns that a k-mesh, which is shifted off Γ, lacks the crystal's symmetry. For 107 bulk crystals with that warning, the HSE06 gaps were within 0.1 eV of VASP's. Its effect on the slabs is untested.", "warnings": ["Nothing tests how far the two crystals would react in time, or whether this interface could be grown. Other faces, endings or oxygen contents can give very different values."], "caution": "Some of these results are doubtful; see the notes after them.", "substrate": {"formula": "ZnPdF6", "space_group": "R-3", "lattice_lengths_A": [4.864, 4.864, 13.649], "face": "(01-12)", "cells_in_the_ending": 1, "outer_planes_before_relaxing": "F, F₂ at 1.2 Å, ZnPd at 1.7 Å, F₂ at 2.3 Å (the cut goes through a plane of F₂, and leaves it partly filled, with F)", "on_the_relaxed_bare_face": "each element's outermost atom lies at a depth of 0.0 Å for F, 1.7 Å for Pd and 1.9 Å for Zn", "hse06_gap_eV": 3.9, "r2scan_rvv10_gap_without_spin_orbit_coupling_eV": 2.19, "spin_orbit_coupling_included": true, "bare_ionisation_energy_eV": 11.02, "bare_electron_affinity_eV": 7.12}, "film": {"formula": "BiVO4", "space_group": "C2/c", "lattice_lengths_A": [7.231, 11.564, 5.11], "face": "(010)", "cells_in_the_ending": 1, "outer_planes_before_relaxing": "O₂, BiV at 0.9 Å, O₂ at 1.8 Å, O₂ at 2.9 Å", "on_the_relaxed_bare_face": "each element's outermost atom lies at a depth of 0.0 Å for O, 0.9 Å for V and 1.0 Å for Bi", "note": "The lattice lengths are the unstrained crystal's, and the bare levels the strained film's.", "hse06_gap_eV": 3.01, "r2scan_rvv10_gap_without_spin_orbit_coupling_eV": 2.34, "spin_orbit_coupling_included": true, "bare_ionisation_energy_eV": 7.95, "bare_electron_affinity_eV": 4.94}, "fit": "1 cell of BiVO₄(010) on 1 of ZnPdF₆(01-12), with [001] along [2-1-10], in 26.0 Å² and 96 atoms; the film is strained by +4.5% and −4.8% in the plane and +0.8% along its normal", "values": {"valence_offset_eV": 1.71, "conduction_offset_eV": 0.82, "work_of_separation_J_per_m2": 0.8, "shortest_distance_across_A": 2.04, "interface_dipole_eV": -1.36, "alignment": "staggered (type II), with the lower conduction edge in ZnPdF₆ and the higher valence edge in BiVO₄"}, "standard_errors": {}, "definitions": {"valence_offset_eV": "The film's valence edge less the substrate's.", "conduction_offset_eV": "The film's conduction edge less the substrate's.", "work_of_separation_J_per_m2": "The energy to part the interface into two relaxed slabs, with the film still strained.", "shortest_distance_across_A": "The shortest distance between an atom of the substrate and one of the film.", "interface_dipole_eV": "How far joining raises the film's levels against the substrate's, from where a common vacuum level puts them."}, "search": ["the learned potential PET-MAD, with D3's dispersion, relaxed 32 placings of 2 pairs of endings, and has a work of separation of 0.81 J/m² for this one", "ZnPdF₆ ends, before relaxing and in one cell of its face, in F, F₂ at 1.2 Å, ZnPd at 1.7 Å, F₂ at 2.3 Å (the cut goes through a plane of F₂, and leaves it partly filled, with F)", "BiVO₄ ends, before relaxing and in one cell of its face, in O₂, BiV at 0.9 Å, O₂ at 1.8 Å, O₂ at 2.9 Å"], "other_endings": ["in the same DFT with BiVO₄ ending in another arrangement of the same planes, which ranks 0.09 J/m² behind: valence offset +1.96 eV, conduction offset +1.07 eV, dipole −1.24 eV and work of separation 1.00 J/m², with a bare ionisation energy of 7.81 eV for BiVO₄ and O–Zn nearest across (its joined cell's furthest atom, of O, moved 0.76 Å)"], "bonding": "shortest distance across 2.04 Å (O–Zn, the film's atom first); contacts within 1.17 times their covalent radii and 0.7 Å of both atoms' shortest: O–Zn 3.8 per nm² at 2.04 Å", "structure": {"cell_A": [[4.864, 0.0, 0.0], [0.0, 5.347, 0.0], [0.0, 0.0, 57.6]], "symbols": "F F F Zn Pd F F F F F F Zn Pd F F F F F F Zn Pd F F F F F F Zn Pd F F F F F F Zn Pd F F F F F F Zn Pd F F F O O Bi V O O O O V Bi O O O O Bi V O O O O V Bi O O O O Bi V O O O O V Bi O O O O Bi V O O O O V Bi O O", "substrate_atoms": 48, "positions_from_the_learned_potential_A": [[0.7, 2.52, 6.55], [3.31, 3.33, 7.71], [3.98, 0.67, 7.7], [2.5, 4.96, 8.45], [4.85, 2.31, 8.26], [0.83, 3.96, 8.79], [1.53, 1.28, 8.78], [4.11, 2.07, 10.07], [3.25, 4.76, 10.24], [0.89, 0.15, 11.36], [1.63, 2.87, 11.38], [4.85, 1.85, 11.92], [2.44, 4.52, 11.96], [3.23, 0.83, 12.51], [4.0, 3.56, 12.53], [1.66, 4.28, 13.7], [0.77, 1.62, 13.79], [3.3, 2.34, 14.97], [4.07, 5.07, 14.98], [2.43, 4.05, 15.54], [0.0, 1.38, 15.54], [0.8, 3.04, 16.1], [1.56, 0.42, 16.11], [4.1, 1.15, 17.29], [3.2, 3.83, 17.38], [0.87, 4.55, 18.55], [1.64, 1.94, 18.57], [0.0, 0.92, 19.12], [2.43, 3.59, 19.12], [3.23, 5.25, 19.68], [4.0, 2.63, 19.7], [1.66, 3.36, 20.87], [0.77, 0.7, 20.96], [3.3, 1.42, 22.14], [4.07, 4.15, 22.15], [2.43, 3.13, 22.67], [0.01, 0.46, 22.72], [0.81, 2.12, 23.28], [1.57, 4.84, 23.29], [4.15, 0.21, 24.49], [3.2, 2.97, 24.51], [0.86, 3.68, 25.77], [1.66, 1.03, 25.68], [0.06, 0.01, 26.4], [2.44, 2.69, 26.23], [3.21, 4.33, 26.95], [4.02, 1.72, 26.69], [1.69, 2.42, 27.98], [3.21, 5.26, 51.05], [1.73, 2.23, 51.03], [0.05, 3.73, 50.03], [2.48, 1.06, 50.11], [1.21, 0.21, 49.18], [3.75, 1.91, 49.18], [3.74, 4.52, 48.23], [1.22, 2.95, 48.23], [2.48, 3.74, 47.29], [0.05, 1.06, 47.37], [1.81, 5.0, 46.38], [3.15, 2.48, 46.38], [0.74, 2.49, 45.23], [4.23, 5.0, 45.22], [2.48, 1.06, 44.25], [0.05, 3.74, 44.31], [3.65, 2.98, 43.36], [1.3, 4.49, 43.36], [1.3, 1.82, 42.38], [3.65, 0.31, 42.38], [0.05, 1.06, 41.43], [2.48, 3.74, 41.49], [4.23, 2.32, 40.52], [0.74, 5.16, 40.52], [3.17, 5.16, 39.4], [1.79, 2.33, 39.39], [0.05, 3.74, 38.42], [2.48, 1.06, 38.48], [1.22, 0.31, 37.53], [3.74, 1.82, 37.53], [3.73, 4.49, 36.55], [1.22, 2.98, 36.55], [2.48, 3.74, 35.6], [0.05, 1.07, 35.66], [1.8, 4.99, 34.69], [3.17, 2.48, 34.69], [0.72, 2.44, 33.53], [4.24, 5.02, 33.6], [2.5, 1.07, 32.52], [0.03, 3.75, 32.69], [3.62, 3.02, 31.74], [1.28, 4.5, 31.75], [1.45, 1.78, 30.61], [3.78, 0.28, 30.72], [0.04, 1.12, 29.71], [2.47, 3.68, 29.83], [4.16, 2.5, 29.13], [0.45, 0.05, 28.48]], "relaxed_positions_A": [[0.7, 2.52, 6.55], [3.31, 3.33, 7.71], [3.98, 0.67, 7.7], [2.5, 4.96, 8.45], [4.85, 2.31, 8.26], [0.83, 3.96, 8.79], [1.53, 1.28, 8.78], [4.11, 2.07, 10.07], [3.25, 4.76, 10.24], [0.89, 0.15, 11.36], [1.63, 2.87, 11.38], [4.85, 1.85, 11.92], [2.44, 4.52, 11.96], [3.23, 0.83, 12.51], [4.0, 3.56, 12.53], [1.66, 4.28, 13.7], [0.77, 1.62, 13.79], [3.3, 2.34, 14.97], [4.07, 5.07, 14.98], [2.43, 4.05, 15.54], [0.0, 1.38, 15.54], [0.8, 3.04, 16.1], [1.56, 0.42, 16.11], [4.1, 1.15, 17.29], [3.2, 3.83, 17.38], [0.87, 4.55, 18.55], [1.64, 1.94, 18.57], [0.0, 0.92, 19.12], [2.43, 3.59, 19.12], [3.23, 5.25, 19.68], [4.0, 2.63, 19.7], [1.66, 3.36, 20.87], [0.77, 0.7, 20.96], [3.3, 1.42, 22.14], [4.07, 4.15, 22.15], [2.43, 3.13, 22.67], [0.0, 0.46, 22.72], [0.8, 2.12, 23.26], [1.57, 4.84, 23.27], [4.16, 0.21, 24.49], [3.2, 2.96, 24.49], [0.85, 3.69, 25.74], [1.63, 1.04, 25.67], [0.07, 0.01, 26.45], [2.42, 2.7, 26.21], [3.2, 4.33, 26.9], [3.99, 1.72, 26.67], [1.67, 2.44, 27.95], [3.2, 5.26, 51.05], [1.72, 2.23, 51.03], [0.04, 3.73, 50.03], [2.47, 1.06, 50.11], [1.2, 0.21, 49.18], [3.74, 1.91, 49.19], [3.73, 4.52, 48.23], [1.21, 2.95, 48.23], [2.47, 3.74, 47.29], [0.04, 1.06, 47.37], [1.81, 5.0, 46.38], [3.14, 2.48, 46.39], [0.73, 2.49, 45.23], [4.22, 5.0, 45.22], [2.47, 1.06, 44.25], [0.04, 3.74, 44.31], [3.64, 2.98, 43.37], [1.3, 4.49, 43.36], [1.29, 1.82, 42.38], [3.64, 0.31, 42.38], [0.04, 1.06, 41.43], [2.47, 3.74, 41.49], [4.22, 2.32, 40.52], [0.73, 5.16, 40.52], [3.16, 5.16, 39.4], [1.79, 2.33, 39.39], [0.04, 3.74, 38.42], [2.47, 1.06, 38.48], [1.21, 0.31, 37.53], [3.73, 1.82, 37.53], [3.73, 4.49, 36.55], [1.21, 2.98, 36.55], [2.47, 3.74, 35.6], [0.04, 1.07, 35.66], [1.79, 4.99, 34.69], [3.16, 2.48, 34.69], [0.72, 2.44, 33.51], [4.23, 5.03, 33.58], [2.49, 1.08, 32.55], [0.03, 3.76, 32.68], [3.62, 3.02, 31.73], [1.29, 4.5, 31.74], [1.44, 1.79, 30.59], [3.79, 0.29, 30.71], [0.04, 1.13, 29.69], [2.48, 3.69, 29.87], [4.15, 2.5, 29.12], [0.45, 0.05, 28.46]], "largest_force_eV_per_A": 0.067}, "notes_on_the_results": {"warnings": ["ZnPdF₆'s bare levels, and so the dipole, are those of its partly filled plane, and may be far from a real surface's. So may the line-up, where the crystals hardly bond.", "The comparison with measurements had no search of the whole zone, and took every spin–orbit shift from r²SCAN, so it doesn't test how the edges of BiVO₄ are found here."]}, "run_times": ["structure search with the learned potential PET-MAD and D3 (96 atoms): 203 s on 16 vCPUs (AMD EPYC).", "r²SCAN+rVV10 potentials and edges of a bulk crystal in our DFT code, 2 runs (8 to 12 atoms): 7 to 8 s each on 16 vCPUs (AMD EPYC).", "HSE06 band edges of a bulk crystal in our DFT code, 2 runs (8 to 12 atoms): 14 to 15 s each on 16 vCPUs (AMD EPYC).", "r²SCAN+rVV10 relaxation of a slab in our DFT code, 5 runs (48 to 96 atoms): 59 to 907 s each on 16 vCPUs (Intel Xeon).", "r²SCAN+rVV10 single point of a slab in our DFT code, 5 runs (48 to 96 atoms): 23 to 546 s each on 16 vCPUs (AMD EPYC, Intel Xeon).", "HSE06 band edges of ZnPdF₆, at listed points and over the zone, in our DFT code (8 atoms): 14 s on 16 vCPUs (AMD EPYC).", "HSE06 band edges of BiVO₄, at listed points and over the zone, in our DFT code (12 atoms): 19 s on 16 vCPUs (AMD EPYC).", "HSE06 band edges of BiVO₄ over the zone, without and with spin–orbit coupling, each started from r²SCAN, in our DFT code (12 atoms): 292 s on 16 vCPUs (Intel Xeon)."]}